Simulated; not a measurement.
{"formula": "Sr8Ga3", "space_group": "P-1", "property": "magnetic ground state among collinear orders", "method": {"name": "r²SCAN", "program": "dft", "known_error": "On metals with no moment on V to Ni or in an f shell in our tests, it told rightly whether a magnet has a net moment or is an antiferromagnet in 4 of 7, gave moments to 7 of 18 that have no magnetic order, and made weak magnets' moments several times too large. Its competing phases and elements may have used any of our builds. Put on one zero, their energies agreed within 0.13 meV per atom in nine of ten, but about one magnetic run in fifty ended in another state."}, "notes": ["The moments are spins alone, and a site's is that within a sphere whose radius is about 0.4 of its atom's shortest bond.", "A label such as Sr2 counts that element's sites, in the structure's order."], "caution": "Some of these results are doubtful; see the notes after them.", "structure": {"cell": {"a": 10.074, "b": 10.035, "c": 10.122, "alpha": 69.76, "beta": 78.86, "gamma": 60.1}, "sites": [["Sr", "2i", 0.0317, 0.0968, 0.6523], ["Sr", "2i", 0.058, 0.617, 0.1126], ["Sr", "2i", 0.1315, 0.6485, 0.698], ["Sr", "2i", 0.2807, 0.0179, 0.1111], ["Sr", "2i", 0.3325, 0.1978, 0.3578], ["Sr", "2i", 0.3382, 0.2169, 0.7086], ["Sr", "2i", 0.3529, 0.7363, 0.8997], ["Sr", "2i", 0.4041, 0.5632, 0.3312], ["Ga", "1a", 0, 0, 0], ["Ga", "1g", 0, 0.5, 0.5], ["Ga", "2i", 0.3363, 0.3419, 0.9731], ["Ga", "2i", 0.3441, 0.8302, 0.5008]], "relaxed_in": "r²SCAN", "starting_structure": "a guess, made by putting other elements into a known structure and scaling its cell"}, "values": {"magnetic_order": "antiferromagnetic", "kind_of_order_is_decided_in_this_method": true, "net_moment_μB_per_formula_unit": 0.0, "site_moments_μB": {"Sr2": [0.04, -0.04], "Sr4": [0.04, -0.04], "Sr7": [0.04, -0.04], "Sr8": [0.04, -0.04], "Ga1": [0.22, -0.22], "Ga3": [0.09, -0.09]}, "list_of_orders": [{"order": "the ground state's order (spins opposed in none of the Ga1–Ga1 pairs at 10.04 Å, none at 10.07 Å and all at 10.12 Å)", "energy_meV_per_magnetic_atom": -18.2}, {"order": "spins opposed in none of the Ga1–Ga1 pairs at 10.04 Å, all at 10.07 Å and all at 10.12 Å", "energy_meV_per_magnetic_atom": -5.8}, {"order": "spins opposed in all of the Ga1–Ga1 pairs at 10.04 Å, all at 10.07 Å and none at 10.12 Å", "energy_meV_per_magnetic_atom": -4.9}, {"order": "spins opposed in all of the Ga1–Ga1 pairs at 10.04 Å, none at 10.07 Å and none at 10.12 Å", "energy_meV_per_magnetic_atom": -4.4}, {"order": "parallel spins", "energy_meV_per_magnetic_atom": 0}]}, "ground_state": {"method": "r²SCAN", "program": "dft", "energy_above_hull_meV_per_atom": 34}, "notes_on_the_results": {"notes": ["By their coarse meshes of k-points, the list's energies can be several meV off.", "Spins are parallel out to 10.07 Å, and opposed in all of the Ga1–Ga1 pairs at 10.12 Å and in all at 11.53 Å. The spins form alternating (001) layers, 9.5 Å apart. DFT often gives a metal weak moments that the real one lacks, so this one's may not be real.", "This is the lowest state found from nine collinear starts. The list's distances and energies, per magnetic atom, are from rougher runs with fewer k-points, on the structure relaxed from parallel spins. With the full k-points, and relaxed only where that promised a gain, this state lies 15.6 meV per magnetic atom below parallel spins. Relaxing this order promised next to no gain, so its structure is the one to which the parallel start relaxed. The list leaves out further states, from +4.5 up. The atoms that count as magnetic here are 1/6 of the Ga."]}}